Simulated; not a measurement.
{"series": "Ordered monolayers: R = 12,12,12-trifluorododecyl; bare Pt(111); 3.75 molecules per nm²", "what_changes": "the head", "about": "These values are gathered from the members' own records, and the series may have further members that aren't given here. A pair of members is compared in the methods that have both. The methods disagree on it if two put it in opposite orders, each by more than any stated margin, and it's otherwise too close to tell if one is within that margin. Signs are counted likewise. A percentage is null where the mean size is within the margin. Agreement between methods doesn't show that they're right.", "quantities": [{"quantity": "the energy of the equation, per molecule, in eV", "methods_and_checks": ["Plane-wave PAW DFT in VASP 6.6.1, at 0 K with no vibrations. rev-vdW-DF2 relaxed the structures, and r²SCAN+rVV10, optB88-vdW and BEEF-vdW are single points on those. These calculations missed our marks against measured monolayers, as their changes of work function are off by 69 to 87%, mostly too negative, and their energies are unchecked. A second, harder search of 55 random layers found a packing over 0.1 eV lower for 3 of them, by up to 0.3 eV (16%). It moved their changes of work function, which depend strongly on the packing, by about 0.14 eV (12%) on average, and by up to 1.6 eV."], "members": [{"member": "R–COOH → RCOO* + ½ H₂", "rev-vdW-DF2": -1.24, "r²SCAN+rVV10": -1.39, "optB88-vdW": -1.73, "BEEF-vdW": -0.9}, {"member": "R–PO(OH)₂ → RPO₃H* + ½ H₂", "rev-vdW-DF2": -1.82, "r²SCAN+rVV10": -2.07, "optB88-vdW": -2.39, "BEEF-vdW": -1.19}, {"member": "R–SH → RS* + ½ H₂", "rev-vdW-DF2": -2.63, "r²SCAN+rVV10": -2.83, "optB88-vdW": -2.96, "BEEF-vdW": -2.01}], "agreement": {"margin": 0.1, "all methods": {"on_each_member's_sign": {"agree": 3, "disagree": 0}, "on_each_pair's_order": {"agree": 3, "disagree": 0}}, "r²SCAN+rVV10 against rev-vdW-DF2": {"on_each_member's_sign": {"agree": 3, "disagree": 0}, "on_each_pair's_order": {"agree": 3, "disagree": 0}, "mean_difference": -0.2, "mean_absolute_difference_as_percent_of_the_mean_size": 10.5, "mean_absolute_difference_in_changes_between_members_as_percent_of_their_mean_size": 7.2}, "optB88-vdW against rev-vdW-DF2": {"on_each_member's_sign": {"agree": 3, "disagree": 0}, "on_each_pair's_order": {"agree": 3, "disagree": 0}, "mean_difference": -0.463, "mean_absolute_difference_as_percent_of_the_mean_size": 24.4, "mean_absolute_difference_in_changes_between_members_as_percent_of_their_mean_size": 17.3}, "BEEF-vdW against rev-vdW-DF2": {"on_each_member's_sign": {"agree": 3, "disagree": 0}, "on_each_pair's_order": {"agree": 3, "disagree": 0}, "mean_difference": 0.53, "mean_absolute_difference_as_percent_of_the_mean_size": 27.9, "mean_absolute_difference_in_changes_between_members_as_percent_of_their_mean_size": 20.9}}}, {"quantity": "the change of work function, in eV", "methods_and_checks": ["Plane-wave PAW DFT in VASP 6.6.1, at 0 K with no vibrations. rev-vdW-DF2 relaxed the structures, and r²SCAN+rVV10, optB88-vdW and BEEF-vdW are single points on those. These calculations missed our marks against measured monolayers, as their changes of work function are off by 69 to 87%, mostly too negative, and their energies are unchecked. A second, harder search of 55 random layers found a packing over 0.1 eV lower for 3 of them, by up to 0.3 eV (16%). It moved their changes of work function, which depend strongly on the packing, by about 0.14 eV (12%) on average, and by up to 1.6 eV."], "members": [{"member": "R–COOH → RCOO* + ½ H₂", "rev-vdW-DF2": -0.97, "r²SCAN+rVV10": -0.96, "optB88-vdW": -0.93, "BEEF-vdW": -0.8}, {"member": "R–PO(OH)₂ → RPO₃H* + ½ H₂", "rev-vdW-DF2": -0.9, "r²SCAN+rVV10": -0.84, "optB88-vdW": -0.86, "BEEF-vdW": -0.71}, {"member": "R–SH → RS* + ½ H₂", "rev-vdW-DF2": -1.02, "r²SCAN+rVV10": -1.0, "optB88-vdW": -0.97, "BEEF-vdW": -0.86}], "agreement": {"margin": 0.3, "all methods": {"on_each_member's_sign": {"agree": 3, "disagree": 0}, "on_each_pair's_order": {"agree": 0, "disagree": 0, "too_close_to_tell": 3}}, "r²SCAN+rVV10 against rev-vdW-DF2": {"on_each_member's_sign": {"agree": 3, "disagree": 0}, "on_each_pair's_order": {"agree": 0, "disagree": 0, "too_close_to_tell": 3}, "mean_difference": 0.03, "mean_absolute_difference_as_percent_of_the_mean_size": 3.1, "mean_absolute_difference_in_changes_between_members_as_percent_of_their_mean_size": null}, "optB88-vdW against rev-vdW-DF2": {"on_each_member's_sign": {"agree": 3, "disagree": 0}, "on_each_pair's_order": {"agree": 0, "disagree": 0, "too_close_to_tell": 3}, "mean_difference": 0.0433, "mean_absolute_difference_as_percent_of_the_mean_size": 4.5, "mean_absolute_difference_in_changes_between_members_as_percent_of_their_mean_size": null}, "BEEF-vdW against rev-vdW-DF2": {"on_each_member's_sign": {"agree": 3, "disagree": 0}, "on_each_pair's_order": {"agree": 0, "disagree": 0, "too_close_to_tell": 3}, "mean_difference": 0.173, "mean_absolute_difference_as_percent_of_the_mean_size": 18.0, "mean_absolute_difference_in_changes_between_members_as_percent_of_their_mean_size": null}}}]}